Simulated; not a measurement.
{"formula": "CaSb2O4", "space_group": "C2/m", "property": "band gap", "method": {"name": "HSE06, without phonons or spin–orbit coupling, but for the values that name the coupling", "program": "dft", "known_error": "In our tests on 31 oxides and halides of Zn, Cd, Ga, In, Ge, Sn or Sb, HSE06's gap was nearly always narrower than the measured one, by 0.55 eV on average."}, "notes": ["HSE06's band edges were sought on its k-mesh, at points where the ground state's bands lie at or near their edges, and where its own levels pointed to a narrower gap. So a place that symmetry doesn't fix is usually taken from those bands, and is only rough.", "The change that spin–orbit coupling makes to the gap is from HSE06 made self-consistent with it.", "Coordinates of k are in the reciprocal axes of the conventional cell."], "caution": "The crystal's structure or ground state is in some doubt; see the notes after the results.", "structure": {"cell": {"a": 18.975, "b": 4.083, "c": 5.958, "beta": 96.84}, "sites": [["Ca", "4i", 0.2413, 0, 0.2537], ["Sb", "4i", 0.0986, 0, 0.8411], ["Sb", "4i", 0.4127, 0, 0.708], ["O", "4i", 0.1007, 0, 0.1866], ["O", "4i", 0.2, 0, 0.8623], ["O", "4i", 0.3137, 0, 0.5929], ["O", "4i", 0.4046, 0, 0.0474]], "relaxed_in": "r²SCAN+rVV10", "starting_structure": "a guess, made by putting other elements into another crystal's structure, and relaxing or resizing it with learned potentials"}, "values": {"band_gap_eV": 3.67, "gap_type": "indirect", "valence_top_at": "zone-boundary point k = (1, 0, 0)", "conduction_bottom_at": "near k = (0.05, 0.41, −0.49)", "least_direct_gap_eV": 4.02, "least_direct_gap_at": "near k = (0.03, 0.38, −0.49)", "band_gap_with_spin_orbit_eV": 3.66, "least_direct_gap_with_spin_orbit_eV": 4.01}, "ground_state": {"method": "r²SCAN+rVV10", "program": "dft", "energy_above_hull_meV_per_atom": 16, "band_gap_eV": 3.04, "band_gap_with_spin_orbit_eV": 3.02, "magnetic_order": "none"}, "notes_on_the_results": {"notes": ["The remaining notes are on the crystal's structure and ground state.", "Learned potentials relaxed some other structures of this formula and put them higher, and DFT didn't calculate them, so one may still be lower."]}, "run_times": {"this_property": ["HSE06 single point with band energies, 2 runs (14 atoms, 25 k-points): 17 s (bands at 3 k-points) and 28 s (bands at 10 k-points) on 16 vCPUs (AMD EPYC).", "HSE06+SOC single point with band energies (14 atoms, 25 k-points, bands at 3 k-points): 2.5 min on 16 vCPUs (AMD EPYC).", "Together these used 51 vCPU-minutes."]}}